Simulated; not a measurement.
{"series": "Wet etching by OH⁻, with 3 further water molecules: Si–OSi(OH)₃, with OH or CH₃ on the centre", "what_changes": "the number of CH₃ groups on the centre", "about": "These values are gathered from the members' own records, and the series may have further members that aren't given here. A pair of members is compared in the methods that have both. The methods disagree on it if two put it in opposite orders, each by more than any stated margin, and it's otherwise too close to tell if one is within that margin. Signs are counted likewise. A percentage is null where the mean size is within the margin. Agreement between methods doesn't show that they're right.", "quantities": [{"quantity": "the free-energy barrier at 25 °C, in kJ/mol, as the largest rise from the separate reactants, their complex or an intermediate", "methods_and_checks": ["Each cluster is a free molecule, whose name gives the bond that breaks after a dash, or as atoms 1 and 2 of its SMILES, and one step's rate isn't a film's etch rate. The functionals' values are def2-TZVPD single points by PySCF 2.15.1, in SMD water unless another continuum is named, on B3LYP-D4's structures, which a learned potential proposed, and with B3LYP-D4's vibrations. Any CCSD(T) is Psi4 1.11's DLPNO, with MP2's correction to the basis limit and ωB97M-V's solvation. The separate reactants are the cluster alone, and the etchant with its waters, each at 1 mol/L but for water, which is pure. Every method's barrier is along the path whose top is the lowest found by ωB97M-V, though it may start from a minimum beside that path, and every method's highest free energy is on that same path, which needn't be the lowest by the other methods. These calculations missed their check against measurements. ωB97M-V's barriers are 13 kJ/mol (17%) off on average for molecules in water, and order 49 of 53 clearly different pairs rightly, but its differences are about as far off as the measured ones are large. Against films' etch rates it's 27 kJ/mol (30%) off for Si, Ge and their compounds, and 44 (54%) too low for metals' oxides. It orders only 24 of 35 clear pairs of films rightly, and wrongly makes nitride faster than silica in dilute HF, and Ge slower than Si in H₂O₂.", "Water's own path also runs in such a bath, so a barrier above water's doesn't mean that this etchant slows the step."], "members": [{"member": "Si(CH₃)(OH)₂–OSi(OH)₃", "note": "Associative.", "ωB97M-V": 58.9, "PBE0-D3(BJ)": 65.5, "r²SCAN-D4": 62.9, "LC-ωPBE-D3(BJ)": 58.3, "ωB97M-V in C-PCM": 61.3}, {"member": "Si(CH₃)₂(OH)–OSi(OH)₃", "note": "Associative.", "ωB97M-V": 77.1, "PBE0-D3(BJ)": 86.6, "r²SCAN-D4": 83.6, "LC-ωPBE-D3(BJ)": 83.0, "ωB97M-V in C-PCM": 83.1}, {"member": "Si(CH₃)₃–OSi(OH)₃", "note": "Associative.", "ωB97M-V": 79.5, "PBE0-D3(BJ)": 90.9, "r²SCAN-D4": 87.8, "LC-ωPBE-D3(BJ)": 84.3, "CCSD(T)": 86.2, "ωB97M-V in C-PCM": 79.2}], "agreement": {"margin": 4.0, "all methods": {"on_each_member's_sign": {"agree": 3, "disagree": 0}, "on_each_pair's_order": {"agree": 2, "disagree": 0, "too_close_to_tell": 1}}, "PBE0-D3(BJ) against ωB97M-V": {"on_each_member's_sign": {"agree": 3, "disagree": 0}, "on_each_pair's_order": {"agree": 2, "disagree": 0, "too_close_to_tell": 1}, "mean_difference": 9.17, "mean_absolute_difference_as_percent_of_the_mean_size": 12.8, "mean_absolute_difference_in_changes_between_members_as_percent_of_their_mean_size": 23.3}, "r²SCAN-D4 against ωB97M-V": {"on_each_member's_sign": {"agree": 3, "disagree": 0}, "on_each_pair's_order": {"agree": 2, "disagree": 0, "too_close_to_tell": 1}, "mean_difference": 6.27, "mean_absolute_difference_as_percent_of_the_mean_size": 8.7, "mean_absolute_difference_in_changes_between_members_as_percent_of_their_mean_size": 20.9}, "LC-ωPBE-D3(BJ) against ωB97M-V": {"on_each_member's_sign": {"agree": 3, "disagree": 0}, "on_each_pair's_order": {"agree": 2, "disagree": 0, "too_close_to_tell": 1}, "mean_difference": 3.37, "mean_absolute_difference_as_percent_of_the_mean_size": 5.2, "mean_absolute_difference_in_changes_between_members_as_percent_of_their_mean_size": 31.6}, "ωB97M-V in C-PCM against ωB97M-V": {"on_each_member's_sign": {"agree": 3, "disagree": 0}, "on_each_pair's_order": {"agree": 2, "disagree": 0, "too_close_to_tell": 1}, "mean_difference": 2.7, "mean_absolute_difference_as_percent_of_the_mean_size": 4.0, "mean_absolute_difference_in_changes_between_members_as_percent_of_their_mean_size": 30.6}}}, {"quantity": "the path's highest free energy above the separate reactants at 25 °C, in kJ/mol", "methods_and_checks": ["Each cluster is a free molecule, whose name gives the bond that breaks after a dash, or as atoms 1 and 2 of its SMILES, and one step's rate isn't a film's etch rate. The functionals' values are def2-TZVPD single points by PySCF 2.15.1, in SMD water unless another continuum is named, on B3LYP-D4's structures, which a learned potential proposed, and with B3LYP-D4's vibrations. Any CCSD(T) is Psi4 1.11's DLPNO, with MP2's correction to the basis limit and ωB97M-V's solvation. The separate reactants are the cluster alone, and the etchant with its waters, each at 1 mol/L but for water, which is pure. Every method's barrier is along the path whose top is the lowest found by ωB97M-V, though it may start from a minimum beside that path, and every method's highest free energy is on that same path, which needn't be the lowest by the other methods. These calculations missed their check against measurements. ωB97M-V's barriers are 13 kJ/mol (17%) off on average for molecules in water, and order 49 of 53 clearly different pairs rightly, but its differences are about as far off as the measured ones are large. Against films' etch rates it's 27 kJ/mol (30%) off for Si, Ge and their compounds, and 44 (54%) too low for metals' oxides. It orders only 24 of 35 clear pairs of films rightly, and wrongly makes nitride faster than silica in dilute HF, and Ge slower than Si in H₂O₂.", "Water's own path also runs in such a bath, so a barrier above water's doesn't mean that this etchant slows the step."], "members": [{"member": "Si(CH₃)(OH)₂–OSi(OH)₃", "ωB97M-V": 37.9, "PBE0-D3(BJ)": 40.0, "r²SCAN-D4": 32.5, "LC-ωPBE-D3(BJ)": 43.1, "ωB97M-V in C-PCM": 35.5}, {"member": "Si(CH₃)₂(OH)–OSi(OH)₃", "ωB97M-V": 52.7, "PBE0-D3(BJ)": 60.7, "r²SCAN-D4": 52.8, "LC-ωPBE-D3(BJ)": 64.0, "ωB97M-V in C-PCM": 52.7}, {"member": "Si(CH₃)₃–OSi(OH)₃", "ωB97M-V": 69.1, "PBE0-D3(BJ)": 78.4, "r²SCAN-D4": 71.6, "LC-ωPBE-D3(BJ)": 79.5, "CCSD(T)": 75.8, "ωB97M-V in C-PCM": 69.3}], "agreement": {"margin": 4.0, "all methods": {"on_each_member's_sign": {"agree": 3, "disagree": 0}, "on_each_pair's_order": {"agree": 3, "disagree": 0}}, "PBE0-D3(BJ) against ωB97M-V": {"on_each_member's_sign": {"agree": 3, "disagree": 0}, "on_each_pair's_order": {"agree": 3, "disagree": 0}, "mean_difference": 6.47, "mean_absolute_difference_as_percent_of_the_mean_size": 12.1, "mean_absolute_difference_in_changes_between_members_as_percent_of_their_mean_size": 23.1}, "r²SCAN-D4 against ωB97M-V": {"on_each_member's_sign": {"agree": 3, "disagree": 0}, "on_each_pair's_order": {"agree": 3, "disagree": 0}, "mean_difference": -0.933, "mean_absolute_difference_as_percent_of_the_mean_size": 5.0, "mean_absolute_difference_in_changes_between_members_as_percent_of_their_mean_size": 25.3}, "LC-ωPBE-D3(BJ) against ωB97M-V": {"on_each_member's_sign": {"agree": 3, "disagree": 0}, "on_each_pair's_order": {"agree": 3, "disagree": 0}, "mean_difference": 8.97, "mean_absolute_difference_as_percent_of_the_mean_size": 16.8, "mean_absolute_difference_in_changes_between_members_as_percent_of_their_mean_size": 19.6}, "ωB97M-V in C-PCM against ωB97M-V": {"on_each_member's_sign": {"agree": 3, "disagree": 0}, "on_each_pair's_order": {"agree": 3, "disagree": 0}, "mean_difference": -0.733, "mean_absolute_difference_as_percent_of_the_mean_size": 1.6, "mean_absolute_difference_in_changes_between_members_as_percent_of_their_mean_size": 8.3}}}]}